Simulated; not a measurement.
{"formula": "La2As4O9", "space_group": "P-1", "property": "elastic stiffness", "method": {"name": "r²SCAN, from the stresses under strains of about 1% with the atoms relaxed, at 0 K", "program": "dft", "known_error": "In our tests of r²SCAN on semiconductors and insulators without moments, the bulk modulus was typically 6% from the measured one (167 crystals), and the shear modulus 4%, mostly too high (57)."}, "notes": ["The constants are the independent ones, in Voigt's notation, with x along a and y in the plane of a and b.", "The first three moduli are a polycrystal's, as Hill's means of Reuss's and Voigt's bounds, and they give the sound speeds and the Debye temperature. The hydrostatic bulk modulus is a single crystal's, in the limit of zero pressure. The minimum conductivity is Cahill's estimate of what vibrations alone would carry in the same solid fully disordered, at high temperature, and isn't the crystal's.", "An elastically stable crystal can still have unstable vibrations.", "The remaining notes are on the crystal's structure and ground state.", "The gap in r²SCAN is typically 20 to 30% too narrow, by our tests."], "caution": "Some of these results are doubtful; see the notes after them.", "values": {"bulk_modulus_GPa": 31.3, "shear_modulus_GPa": 21.9, "young_modulus_GPa": 53.3, "poisson_ratio": 0.22, "elastically_stable": true, "elastic_constants_GPa": {"C11": 108, "C12": 28.3, "C13": 8.4, "C22": 107, "C23": 13.2, "C33": 37.7, "C44": 21.0, "C55": 11.6, "C66": 28.8, "C14": -2.8, "C15": 1.5, "C16": -2.5, "C24": -7.4, "C25": 3.7, "C26": -3.4, "C34": -7.5, "C35": 7.5, "C36": -1.8, "C45": 0.5, "C46": 3.3, "C56": -3.1}, "density_g_per_cm3": 4.83, "hydrostatic_bulk_modulus_GPa": 23.5, "bulk_modulus_bounds_GPa": [23.5, 39.1], "shear_modulus_bounds_GPa": [18.1, 25.8], "universal_anisotropy_index": 2.8, "bulk_over_shear_modulus": 1.43, "young_moduli_along_x_y_z_GPa": [99.3, 95.2, 29.0], "linear_compressibilities_along_x_y_z_per_TPa": [6.08, 5.72, 30.6], "longitudinal_sound_speed_km_per_s": 3.54, "transverse_sound_speed_km_per_s": 2.13, "mean_sound_speed_km_per_s": 2.36, "debye_temperature_K": 275, "minimum_lattice_thermal_conductivity_W_per_m_K": 0.67}, "structure": {"cell": {"a": 7.022, "b": 7.819, "c": 9.796, "alpha": 96.16, "beta": 104.29, "gamma": 104.54}, "sites": [["La", "2i", 0.2165, 0.0326, 0.4014], ["La", "2i", 0.2465, 0.557, 0.3801], ["As", "2i", 0.1723, 0.2794, 0.0606], ["As", "2i", 0.2548, 0.4228, 0.7125], ["As", "2i", 0.3083, 0.8464, 0.7041], ["As", "2i", 0.3177, 0.7373, 0.0811], ["O", "2i", 0.0104, 0.279, 0.6725], ["O", "2i", 0.1028, 0.8073, -0.0117], ["O", "2i", 0.1273, 0.9484, 0.6279], ["O", "2i", 0.1456, 0.6038, 0.6434], ["O", "2i", 0.1816, 0.5162, 0.1109], ["O", "2i", 0.2227, 0.253, 0.2385], ["O", "2i", 0.3424, 0.369, 0.5624], ["O", "2i", 0.3569, 0.8329, 0.2565], ["O", "2i", 0.4087, 0.8344, 0.5539]], "relaxed_in": "r²SCAN", "starting_structure": "a guess, made by putting other elements into another crystal's structure, and relaxing or resizing it with learned potentials"}, "ground_state": {"method": "r²SCAN", "program": "dft", "energy_above_hull_meV_per_atom": 4, "magnetic_order": "none"}, "notes_on_the_results": {"notes": ["The crystal is so anisotropic that its polycrystal's moduli are only a rough guide.", "The remaining notes are on the crystal's structure and ground state.", "Learned potentials relaxed some other structures of this formula and put them higher, and DFT didn't calculate them, so one may still be lower."]}, "run_times": {"this_property": ["r²SCAN relaxation in a fixed cell for the elastic constants, 13 runs (30 atoms, 48 k-points): from 36 s (4 steps) to 87 s (9 steps) on 16 vCPUs (AMD EPYC), summing to 14 min."]}}